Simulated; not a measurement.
{"formula": "Ba4TiIr2O10", "space_group": "Cmc2_1", "property": "effective masses", "method": {"name": "r²SCAN without spin–orbit coupling or phonons, as the bare bands' conductivity masses, averaged over each edge's carriers at 300 K", "program": "The DFT code and BoltzTraP2 26.3.1"}, "notes": ["A carrier's mass is the harmonic mean over directions.", "The distance to the next band is the least at one k-point, among the states within 0.1 eV of the edge.", "A density-of-states mass gives the effective density of states at 300 K, and can lie under the conductivity mass where a band isn't parabolic.", "Spin–orbit coupling on its heavy atoms can change the masses markedly.", "Coordinates of k are in the reciprocal axes of the conventional cell."], "caution": "Some of these results are doubtful; see the notes after them.", "structure": {"cell": {"a": 5.8, "b": 13.322, "c": 13.097}, "sites": [["Ba", "4a", 0, 0.0108, 0], ["Ba", "4a", 0, 0.214, 0.2473], ["Ba", "4a", 0, 0.281, 0.5255], ["Ba", "4a", 0, 0.4878, 0.779], ["Ti", "4a", 0, 0.386, 0.0444], ["Ir", "4a", 0, 0.1274, 0.7404], ["Ir", "4a", 0, 0.2455, 0.8856], ["O", "4a", 0, 0.0185, 0.2316], ["O", "4a", 0, 0.2137, 0.0343], ["O", "4a", 0, 0.2849, 0.7338], ["O", "4a", 0, 0.4802, 0.5352], ["O", "8b", 0.2209, 0.3554, 0.9232], ["O", "8b", 0.2362, 0.1347, 0.8551], ["O", "8b", 0.248, 0.3716, 0.1357]], "relaxed_in": "r²SCAN", "starting_structure": "a guess, made by putting other elements into another crystal's structure, and relaxing or resizing it with learned potentials"}, "values": {"electron_mass_mₑ": 9.7, "electron_masses_by_direction_mₑ": {"along b": 5.5, "along a": 12, "along c": 23}, "electron_density_of_states_mass_mₑ": 6.7, "effective_density_of_conduction_states_at_300_K_per_cm3": 4.4e+20, "conduction_bottom_at": "zone-boundary point k = (0, 1, 0)", "distance_to_the_next_conduction_band_eV": 0.0, "hole_mass_mₑ": 4.2, "hole_masses_by_direction_mₑ": {"along a": 2.0, "along c": 5.8, "along b": 21}, "hole_density_of_states_mass_mₑ": 8.2, "effective_density_of_valence_states_at_300_K_per_cm3": 5.9e+20, "valence_top_at": "near k = (0.54, 0.05, 0)", "distance_to_the_next_valence_band_eV": 0.0}, "ground_state": {"method": "r²SCAN", "program": "dft", "energy_above_hull_meV_per_atom": 0, "magnetic_order": "none"}, "notes_on_the_results": {"notes": ["The valence band comes within 0.02 eV of its top at the zone-boundary point k = (0, 1, 0) too.", "The gap of these bands, 0.59 eV, is well under HSE06's with spin–orbit coupling, 1.67, so their edges may be other states than the real ones, or have other shapes.", "The remaining notes are on the crystal's structure and ground state.", "In our tests on compounds of Rh, Ir, Pd, Pt or Au with oxygen or a halogen, so narrow a gap in r²SCAN was typically 45 to 65% narrower than HSE06's, which may itself be too wide."], "on_the_method": {"known_error": "We have no test on bands as narrow as its electrons' and holes', whose masses depend strongly on the functional, and whose real carriers often hop as small polarons."}}, "run_times": {"this_property": ["r²SCAN single point with band energies, 6 runs (34 atoms, 48 k-points): from 15 s (bands at 1 k-point) to 2.9 min (bands at 320 k-points) on 16 vCPUs (AMD EPYC), summing to 9.0 min.", "BoltzTraP2, band interpolation and Boltzmann transport (34 atoms, 8 bands, 450 irreducible k-points): 5 s on 4 vCPUs (AMD EPYC).", "Together these used 2.4 vCPU-hours."]}}